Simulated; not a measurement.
{"title": "Ordered monolayers of R–OH (R = octadecyl) on bare anatase TiO₂(101)", "method": "Plane-wave PAW DFT in VASP 6.6.1, at 0 K with no vibrations. rev-vdW-DF2 relaxed the structures, and r²SCAN+rVV10, optB88-vdW and BEEF-vdW are single points on those. The three vdW-DFs use VASP's recommended PAW datasets at 500 eV, and r²SCAN+rVV10 harder ones at 600 eV. The single points have real-space projectors, a dipole correction and on a metal a finer mesh of k-points than the relaxations. Smearing is Gaussian, of 0.15 eV on a metal and otherwise 0.03, and energies are extrapolated to none. At each density, rigid molecules with extended chains were packed from random starts, the learned potential PET-MAD-S with D3 relaxed and varied the best of those, and DFT relaxed the lowest few. The free molecule is the lowest of up to four conformers, with its chain extended. A second search on the potential began from the lowest arrangements of the heads and their protons that it had found with ethyl tails.", "known_errors": "This kind of calculation missed our marks against measured monolayers, each of which was compared at its measured density, or else at the one with the lowest energy per molecule. For 33 layers the change of work function was off by 0.5 to 0.6 eV (69 to 87%, by the functional), mostly too negative, which is about as poor as guessing one value. Only 8 of those were measured from a clean face, and there rev-vdW-DF2 was off by 0.4 eV (56%). The tilts of 22 were off by 23° (109%), mostly too large. The thicknesses of 13 were off by 18%, and the densities of 18 by 19%, both mostly too small. The energies are unchecked. A second, harder search of 55 random layers found a packing over 0.1 eV lower for 3 of them, by up to 0.3 eV (16%). It moved their changes of work function, which depend strongly on the packing, by about 0.14 eV (12%) on average, and by up to 1.6 eV. Finer k-points moved 16 layers' energies by at most 0.02 eV (0.3% on average). The layer is a perfect crystal with at most three molecules in its cell, on a flat face. So small a cell can space the heads unevenly, which overstates a layer's crowding. A real layer has disordered chains, domains and pinholes, and may rebuild the face, as thiolates do on Cu, Ag and Au by binding adatoms. The search started from the stated form of the head, with acidic protons free to move, so another form may be lower. No barrier to forming the layer, or to its falling apart, was calculated. The energies leave out the entropy that a gas loses on binding, and any solvent, so they don't by themselves say which density forms. ", "face": {"name": "bare anatase TiO₂(101)", "made": "The slab was cut from the bulk crystal, with 4 corrugated layers, of which the lowest is held. Its back is bare and relaxed. It keeps the lattice constants of r²SCAN+rVV10, and was relaxed again in each layer's own cell."}, "molecule": {"formula": "C₁₈H₃₈O", "smiles": "OCCCCCCCCCCCCCCCCCC", "R": "octadecyl"}, "equation": "R–OH → RO* + H*", "notation": "* marks what is on the face, and a negative energy is downhill from the clean face and the gas. The H* is on one of the face's anions. A tilt is from the face's normal, and the thickness runs from the clean face's highest atom to each molecule's highest, both other than H, and is averaged over the cell's molecules. The change of work function is that of the vacuum level over the face, against that under the slab. It leaves out band bending.", "layers": [{"molecules_per_nm²": 5.17, "area_per_molecule_Å²": 19.3, "molecules_in_the_cell": 2, "k_points": "3×3", "energy_of_the_equation_per_molecule_eV": {"rev-vdW-DF2": -2.43, "r²SCAN+rVV10": -2.57, "optB88-vdW": -3.14, "BEEF-vdW": -1.74}, "energy_per_area_in_rev-vdW-DF2_eV_per_nm²": -12.5, "change_of_work_function_eV": {"rev-vdW-DF2": -1.77, "r²SCAN+rVV10": -1.74, "optB88-vdW": -1.77, "BEEF-vdW": -1.7}, "tilt_of_each_tail_degrees": [28, 27], "thickness_Å": 21.4, "gauche_bonds_within_the_cell's_tails": 0, "each_molecule's_bonds_to_the_face_Å": ["O–Ti 1.95", "O–Ti 2.19"], "packings_relaxed_with_the_potential": 476, "DFT's_other_packings_above_it_eV_per_molecule": [0.03, 0.13], "notes_on_the_results": {"doubts": ["Protons moved as it relaxed. In each cell the molecules have given 1 to the face, where by the equation they give 2. The values are of the relaxed structure."]}}, {"molecules_per_nm²": 3.45, "area_per_molecule_Å²": 29.0, "molecules_in_the_cell": 2, "k_points": "2×3", "energy_of_the_equation_per_molecule_eV": {"rev-vdW-DF2": -2.41, "r²SCAN+rVV10": -2.51, "optB88-vdW": -3.1, "BEEF-vdW": -2.02}, "energy_per_area_in_rev-vdW-DF2_eV_per_nm²": -8.3, "change_of_work_function_eV": {"rev-vdW-DF2": -1.72, "r²SCAN+rVV10": -1.74, "optB88-vdW": -1.72, "BEEF-vdW": -1.71}, "tilt_of_each_tail_degrees": [51, 52], "thickness_Å": 15.5, "gauche_bonds_within_the_cell's_tails": 0, "each_molecule's_bonds_to_the_face_Å": ["O–Ti 2.29", "O–Ti 2.25"], "packings_relaxed_with_the_potential": 476, "DFT's_other_packings_above_it_eV_per_molecule": [0.04, 0.11], "doubts": ["Some of these results are doubtful; see the notes after them."], "notes_on_the_results": {"doubts": ["Protons moved as it relaxed. In each cell the molecules have given none to the face, where by the equation they give 2. The values are of the relaxed structure."]}}, {"molecules_per_nm²": 2.58, "area_per_molecule_Å²": 38.7, "molecules_in_the_cell": 1, "k_points": "3×3", "energy_of_the_equation_per_molecule_eV": {"rev-vdW-DF2": -2.4, "r²SCAN+rVV10": -2.56, "optB88-vdW": -3.1, "BEEF-vdW": -1.85}, "energy_per_area_in_rev-vdW-DF2_eV_per_nm²": -6.2, "change_of_work_function_eV": {"rev-vdW-DF2": -1.32, "r²SCAN+rVV10": -1.34, "optB88-vdW": -1.32, "BEEF-vdW": -1.31}, "tilt_of_each_tail_degrees": [64], "thickness_Å": 11.4, "gauche_bonds_within_the_cell's_tails": 0, "each_molecule's_bonds_to_the_face_Å": ["O–Ti 2.24"], "packings_relaxed_with_the_potential": 229, "DFT's_other_packings_above_it_eV_per_molecule": [0.03, 0.11], "doubts": ["Some of these results are doubtful; see the notes after them."], "notes_on_the_results": {"doubts": ["Protons moved as it relaxed. In each cell the molecules have given none to the face, where by the equation they give 1. The values are of the relaxed structure."]}}], "between_the_densities": {"molecules_per_nm²_with_the_lowest_energy_per_molecule": {"rev-vdW-DF2": 5.17, "r²SCAN+rVV10": 5.17, "optB88-vdW": 5.17, "BEEF-vdW": 3.45}, "one_density_is_within_0.05_eV_of_the_lowest_in_every_method": false, "energy_of_each_added_molecule_eV": {"from 2.58 to 3.45 per nm²": {"rev-vdW-DF2": -2.4, "r²SCAN+rVV10": -2.3, "optB88-vdW": -3.1, "BEEF-vdW": -2.5}, "from 3.45 to 5.17 per nm²": {"rev-vdW-DF2": -2.5, "r²SCAN+rVV10": -2.7, "optB88-vdW": -3.2, "BEEF-vdW": -1.2}}, "note": "An added molecule's energy is a small difference between two layers, which magnifies their errors several times."}, "structure_of_one_layer": {"molecules_per_nm²": 5.17, "cell_Å": [[1.888, 5.124, 0.0], [-7.55, 0.0, 0.0], [0.0, 0.0, 54.0]], "atoms_Å": ["O -3.78 1.53 1.00 held", "Ti -3.78 3.12 1.88 held", "O -5.66 3.63 1.66 held", "O -3.78 5.08 2.40 held", "Ti -3.78 0.34 2.41 held", "O -3.78 2.17 3.38 held", "O -5.66 5.04 4.48", "Ti -0.00 1.67 5.32", "O -5.66 2.07 5.39", "O 0.00 3.57 5.97", "Ti -5.66 3.93 6.06", "O -0.00 0.64 6.89", "O -5.69 3.56 8.03", "Ti -0.02 0.27 8.79", "O -5.67 0.64 8.92", "O 0.00 2.10 9.61", "Ti -5.64 2.48 9.60", "O -5.66 4.31 10.38", "O -5.51 2.15 11.60", "Ti -5.74 4.09 12.25", "O -0.04 4.36 12.42", "O -0.01 0.78 12.90", "Ti -5.63 1.11 13.13", "O -5.81 2.96 13.94", "O -0.00 1.53 1.00 held", "Ti -0.00 3.12 1.88 held", "O -1.89 3.63 1.66 held", "O -0.00 5.08 2.40 held", "Ti -0.00 0.34 2.41 held", "O -0.00 2.17 3.38 held", "O -1.89 5.03 4.49", "Ti -3.77 1.64 5.33", "O -1.89 2.07 5.40", "O -3.77 3.57 6.00", "Ti -1.89 3.94 6.10", "O -3.78 0.63 6.89", "O -1.85 3.56 8.06", "Ti -3.77 0.21 8.85", "O -1.89 0.63 8.96", "O -3.77 2.13 9.48", "Ti -1.90 2.50 9.73", "O -1.92 4.33 10.45", "O -2.00 2.14 11.63", "Ti -1.90 3.89 12.47", "O -3.78 4.40 12.52", "O -3.79 0.69 13.42", "Ti -1.89 1.13 13.38", "O -1.85 2.87 14.01", "O -1.36 0.32 15.07", "C -1.94 0.41 16.36", "C -1.90 -0.95 17.06", "C -2.11 -0.85 18.57", "C -1.98 -2.19 19.29", "C -2.08 -2.07 20.81", "C -1.96 -3.41 21.54", "C -2.05 -3.29 23.06", "C -1.95 -4.62 23.79", "C -2.04 -4.49 25.31", "C -1.94 -5.83 26.05", "C -2.03 -5.69 27.57", "C -1.93 -7.02 28.31", "C -2.02 -6.88 29.83", "C -1.94 -8.20 30.58", "C -2.02 -8.04 32.10", "C -1.96 -9.36 32.87", "C -2.03 -9.19 34.38", "C -2.00 -10.51 35.15", "H -2.98 0.79 16.29", "H -1.37 1.15 16.95", "H -2.65 -1.62 16.60", "H -0.92 -1.41 16.87", "H -3.10 -0.40 18.79", "H -1.36 -0.14 18.99", "H -2.76 -2.88 18.93", "H -1.01 -2.65 19.02", "H -3.04 -1.59 21.09", "H -1.28 -1.39 21.18", "H -2.76 -4.09 21.18", "H -1.00 -3.90 21.27", "H -1.25 -2.61 23.42", "H -3.00 -2.79 23.33", "H -0.99 -5.12 23.52", "H -2.75 -5.30 23.44", "H -2.99 -3.99 25.58", "H -1.23 -3.82 25.67", "H -2.74 -6.50 25.69", "H -0.98 -6.33 25.78", "H -2.98 -5.19 27.84", "H -1.22 -5.02 27.92", "H -2.74 -7.70 27.96", "H -0.98 -7.53 28.05", "H -1.22 -6.21 30.18", "H -2.97 -6.37 30.09", "H -1.00 -8.72 30.32", "H -2.75 -8.87 30.24", "H -1.20 -7.38 32.44", "H -2.96 -7.52 32.36", "H -2.79 -10.02 32.54", "H -1.03 -9.90 32.60", "H -1.19 -8.55 34.71", "H -2.95 -8.63 34.64", "H -2.86 -11.15 34.87", "H -2.05 -10.36 36.24", "H -1.08 -11.08 34.93", "O -6.22 0.58 15.17", "C -5.68 -0.54 15.93", "C -5.86 -0.32 17.42", "C -5.68 -1.64 18.19", "C -5.83 -1.49 19.70", "C -5.72 -2.82 20.44", "C -5.83 -2.69 21.96", "C -5.73 -4.02 22.69", "C -5.82 -3.90 24.21", "C -5.72 -5.24 24.94", "C -5.81 -5.10 26.46", "C -5.71 -6.44 27.20", "C -5.80 -6.29 28.72", "C -5.71 -7.62 29.46", "C -5.80 -7.47 30.98", "C -5.72 -8.80 31.73", "C -5.81 -8.65 33.25", "C -5.75 -9.98 34.00", "C -5.79 -9.83 35.52", "H -4.62 -0.62 15.65", "H -6.17 -1.47 15.59", "H -5.15 0.44 17.78", "H -6.87 0.08 17.62", "H -4.69 -2.07 17.95", "H -6.42 -2.37 17.82", "H -5.05 -0.79 20.08", "H -6.80 -1.01 19.93", "H -4.76 -3.31 20.18", "H -6.51 -3.50 20.07", "H -5.04 -2.01 22.33", "H -6.79 -2.20 22.22", "H -6.53 -4.70 22.33", "H -4.77 -4.52 22.42", "H -6.77 -3.40 24.48", "H -5.02 -3.22 24.57", "H -4.76 -5.73 24.67", "H -6.52 -5.91 24.58", "H -5.00 -4.43 26.81", "H -6.76 -4.60 26.73", "H -4.76 -6.94 26.93", "H -6.51 -7.11 26.84", "H -4.99 -5.62 29.07", "H -6.75 -5.79 28.98", "H -6.52 -8.29 29.11", "H -4.76 -8.13 29.20", "H -6.74 -6.95 31.24", "H -4.98 -6.81 31.33", "H -6.54 -9.46 31.38", "H -4.78 -9.32 31.46", "H -4.98 -8.00 33.60", "H -6.74 -8.12 33.52", "H -6.58 -10.62 33.66", "H -4.82 -10.52 33.70", "H -4.94 -9.23 35.88", "H -5.76 -10.81 36.02", "H -6.72 -9.32 35.83", "H -6.49 3.27 14.57", "H -7.24 0.49 15.16"]}, "run_times": ["rev-vdW-DF2 relaxation of a molecule in VASP, with the learned potential PET-MAD-S choosing the steps, 2 runs (57 atoms): 377 to 434 s each on 32 vCPUs (AMD EPYC).", "single points of a molecule in VASP, in rev-vdW-DF2, optB88-vdW, BEEF-vdW (57 atoms): 462 s on 32 vCPUs (AMD EPYC).", "single points of a molecule in VASP, in r²SCAN+rVV10 (57 atoms): 810 s on 32 vCPUs (AMD EPYC).", "search over packings with the learned potential PET-MAD-S and D3, 12 runs (66 to 186 atoms): 515 to 3,180 s each on 32 vCPUs (AMD EPYC, Intel Xeon).", "rev-vdW-DF2 relaxation in VASP, with the learned potential PET-MAD-S choosing the steps, 11 runs (72 to 186 atoms): 830 to 5,075 s each on 32 vCPUs (AMD EPYC, Intel Xeon).", "rev-vdW-DF2 relaxation in VASP, with the learned potential PET-MAD-S choosing the steps, 3 runs (48 atoms): 1,051 to 7,377 s each on 16 vCPUs (AMD EPYC).", "single points in VASP, in rev-vdW-DF2, optB88-vdW, BEEF-vdW, 4 runs (72 to 186 atoms): 946 to 1,582 s each on 32 vCPUs (AMD EPYC, Intel Xeon).", "single points in VASP, in r²SCAN+rVV10, 5 runs (48 to 186 atoms): 1,414 to 3,693 s each on 32 vCPUs (AMD EPYC).", "single points in VASP, in rev-vdW-DF2, with spin, 3 runs (105 to 186 atoms): 766 to 1,395 s each on 32 vCPUs (AMD EPYC).", "single points in VASP, in rev-vdW-DF2, optB88-vdW, BEEF-vdW (48 atoms): 1,077 s on 16 vCPUs (AMD EPYC).", "search over packings with the learned potential PET-MAD-S and D3, 6 runs (57 to 105 atoms): 183 to 422 s each on 16 vCPUs (AMD EPYC, Intel Xeon)."]}